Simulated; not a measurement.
{"formula": "Cs2KGdI6", "space_group": "Fm-3m", "property": "Bader charges", "method": {"name": "r²SCAN+rVV10, with Bader's analysis of the density", "program": "our DFT code", "known_error": "In our tests on over 100 crystals, our DFT code's and VASP's mean charges of an element differed by 0.01 e in the median, and by about 0.3 e at most, in perchlorates, where our DFT code's match a calculation with all the electrons."}, "notes": ["A Bader charge is not an oxidation state: in a salt it's usually smaller, and in an alloy it also counts how the atoms share the space.", "Our own script averages the atoms' charges, and gives any maximum of the density on a bond between two like atoms of a non-metal or metalloid to those atoms.", "The values leave out spin–orbit coupling.", "The remaining notes are on the crystal's structure and ground state.", "The gap of a halide in r²SCAN+rVV10 is typically 25 to 35% too narrow, by our tests.", "With spin–orbit coupling a gap in r²SCAN+rVV10 is usually too narrow, so it needn't be nearer the real one than the gap without.", "r²SCAN+rVV10 can choose the wrong magnetic order, or give one to a crystal that really has none."], "caution": "The crystal's structure or ground state is in some doubt; see the notes after the results.", "structure": {"cell": {"a": 12.562}, "sites": [["Cs", "8c", 0.25, 0.25, 0.25], ["K", "4a", 0, 0, 0], ["Gd", "4b", 0.5, 0.5, 0.5], ["I", "24e", 0.2599, 0, 0]], "relaxed_in": "r²SCAN+rVV10", "starting_structure": "a guess, made by putting other elements into another crystal's structure, and relaxing or resizing it with learned potentials"}, "values": {"mean_charges_e": {"Cs": 0.89, "K": 0.8, "Gd": 1.88, "I": -0.74}, "mean_basin_volumes_Å3": {"Cs": 47.9, "K": 19.8, "Gd": 17.8, "I": 58.7}}, "ground_state": {"method": "r²SCAN+rVV10", "program": "our DFT code", "energy_above_hull_meV_per_atom": 49, "magnetic_order": "ferromagnetic", "kind_of_order_is_decided_in_this_method": false}, "notes_on_the_results": {"notes": ["The basins leave out 2% of the cell, where the density is under 0.001 electrons per bohr³.", "The remaining notes are on the crystal's structure and ground state.", "The magnetic order is undecided, since the lowest states are too close to rank with confidence. The spins lie 8.9 Å or more apart and hardly couple, so they would be paramagnetic at all but the lowest temperatures."]}, "run_times": {"this_property": ["Our DFT code, r²SCAN+rVV10 single point with Bader charges (10 atoms, 128 k-points, spin-polarised): 1.9 min on 4 vCPUs (Intel Xeon)."]}}